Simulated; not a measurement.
{"property": "migration barrier, by several methods", "host": "Si", "host_structure": "diamond-cubic", "defect": "interstitial V", "charge": 0, "unpaired_electrons": 1, "definition": "The highest point of the lowest path that was found on which the guest can travel without end in at least one direction, counted from the defect's lowest form (a form is a relaxed local minimum), at a fixed charge and spin. As for diffusion in equilibrium, the path needn't pass through that form, though a guest that starts there has to get out of it first. The guest may take a host atom's site while that atom stays beside it (within 3.3 Å for the lowest form, unless the path has a lower one, and about 4.7 Å on the way, or 0.3 Å more in the larger cell). It leaves out the energy to form the defect, and any trapping at others. That path is r²SCAN's, for travel in all three dimensions. A rough first look in r²SCAN tried the charges +2, +1 and 0. This one was taken as the lowest of those over part of the gap. It needn't be the stable one at a given Fermi level.", "in_every_method": "The structures are r²SCAN's, in fixed supercells on the host's r²SCAN lattice, and the other methods' values are at those. A method shares the doubts of those that it builds on. There is no zero-point, thermal or spin–orbit term, and the two functionals have no added dispersion term. The number of unpaired electrons is held.", "check_against_measurements": "The measured barriers were of guests and vacancies, mostly in silicon, all under 2.1 eV, and none of a halogen. RPA+ and CCSD(T) came no nearer than r²SCAN. The search can miss a lower form or path, which no later method would mend, and a measured barrier can include trapping or be along a harder direction.", "methods": [{"method": "r²SCAN", "program": "dft", "how": "Plane-wave PAW DFT, on the host's r²SCAN lattice, with the supercell fixed and all atoms free. Forms were relaxed from many starts and joined by climbing-image elastic bands, in r²SCAN at 420 eV, in 64 sites with 2×2×2 k-points. The search then went on from its low forms and hops in 216 sites with one mean-value k-point. In all it took 91 relaxations and 33 bands in r²SCAN. r²SCAN's barrier is from single points on the deciding structures, at 520 eV with 2×2×2 k-points. Those runs were made earlier, and aren't among the times below.", "known_error": "It missed 20 measured barriers in covalent semiconductors by 0.11 eV on average (at worst 0.75 too low).", "doubts": ["Some of these results are doubtful; see the notes after them."], "barrier_eV": 1.61, "notes_on_the_results": {"doubts": ["If the spin changes on the way, to 5 unpaired electrons, the barrier in r²SCAN could be as low as 1.18 eV. The crossing between the spins wasn't calculated.", "In HSE06 the form with 5 unpaired electrons is 0.09 eV lower, and its own barrier is 1.00 eV. That was in the earlier runs, in which HSE06 also relaxed the structures.", "If the spin changes on the way, to 3 unpaired electrons, the barrier in r²SCAN could be as low as 1.38 eV. The crossing between the spins wasn't calculated.", "If the spin changes on the way, to 3 unpaired electrons, the barrier in HSE06 could be as low as 1.12 eV. The crossing between the spins wasn't calculated. That was in the earlier runs, in which HSE06 also relaxed the structures."]}}, {"method": "HSE06", "program": "dft", "how": "r²SCAN's value, plus the change from r²SCAN to HSE06 in self-consistent single points, in 64 sites at 520 eV with 2×2×2 k-points.", "known_error": "It missed 20 measured barriers in covalent semiconductors by 0.14 eV on average (at worst 0.76 too low).", "barrier_eV": 1.5}, {"method": "RPA+ on r²SCAN's orbitals", "program": "dft", "how": "r²SCAN's value, plus the change from r²SCAN to exact exchange with random-phase correlation and a local short-range correction, evaluated once on r²SCAN's orbitals. That is for the whole cell of 64 sites at 500 eV, without the cores' correlation, at the one k-point (½, ½, 0).", "known_error": "It missed 19 measured barriers in covalent semiconductors by 0.11 eV on average (at worst 0.78 too low). Another k-point moved its change by up to 0.24 eV in a test with a small gap, and by 0.03 or less in four others.", "barrier_eV": 1.77, "each_run_with_its_scf": ["8.7 minutes on 32 vCPUs, with 17 GiB", "9.2 minutes on 32 vCPUs, with 17 GiB"]}, {"method": "RPA+ on HSE06's orbitals", "program": "dft", "how": "HSE06's value, plus the change from HSE06 to exact exchange with random-phase correlation and a local short-range correction, evaluated once on HSE06's orbitals. That is for the whole cell of 64 sites at 500 eV, without the cores' correlation, at the one k-point (½, ½, 0).", "known_error": "It missed 20 measured barriers in covalent semiconductors by 0.11 eV on average (at worst 0.77 too low). Other k-points moved its change by up to 0.05 eV in five hops in Si and Ge.", "barrier_eV": 1.77, "each_run_with_its_scf": ["10.6 minutes on 32 vCPUs, with 24 GiB", "12.4 minutes on 32 vCPUs, with 24 GiB"]}, {"method": "CCSD(T) embedded in RPA+", "program": "dft", "how": "The value in RPA+ on HSE06's orbitals, plus the change when coupled cluster with singles, doubles and perturbative triples replaces it for 57 electrons on and around 1 V and 7 Si, in the same cell and at the same k-point. It keeps about 8 to 11 virtual natural orbitals for each occupied one, with an MP2 correction for more. The rest of the crystal stays in RPA+.", "known_error": "It missed 20 measured barriers in covalent semiconductors by 0.11 eV on average (at worst 0.73 too low). A larger region or more virtual orbitals moved it by up to 0.03 eV in five simple closed-shell hops.", "doubts": ["Some of these results are doubtful; see the notes after them."], "barrier_eV": 1.9, "each_run_with_its_scf_and_rpa": ["30.9 minutes on 60 vCPUs, with 86 GiB", "55.3 minutes on 60 vCPUs, with 85 GiB"], "notes_on_the_results": {"doubts": ["The program warned of embedding_open_shell_cut and embedding_orbital_count_uncertain, as given below."]}}], "warnings_in_those_runs": {"correlation_precision": "With these settings, the correlated method runs partly below double precision.", "embedding_orbital_count_uncertain": "The ccsd_t region doesn't have a well-defined number of occupied orbitals, so its energy can jump between runs.", "embedding_open_shell_cut": "Energy differences, such as spin gaps, can be wrong by several tenths of an eV."}, "structures": {"about": "r²SCAN's places in the smaller cell, in Å, of the atoms near the change, at the minimum and then at the saddle, where like atoms are paired by nearness. The saddle needn't lie beside the minimum, so the arrows needn't show a single hop, and an atom's periodic image may be nearer to the guest than the place that is shown. A star marks CCSD(T)'s region.", "unit_cell_ang": [[5.444, 0.0, 0.0], [0.0, 5.444, 0.0], [0.0, 0.0, 5.444]], "supercell_ang": [[0.0, -10.888, 0.0], [-10.888, 0.0, 0.0], [0.0, 0.0, -10.888]], "atoms": ["V* 0.00 0.00 0.00 → -0.68 -0.67 0.68", "Si* -1.36 1.40 1.40 → -1.34 1.46 1.41", "Si* -0.02 -2.70 -0.02 → -0.02 -2.81 -0.05", "Si* -2.71 -0.02 -0.02 → -2.86 -0.02 -0.11", "Si* 1.40 -1.36 1.40 → 1.49 -1.32 1.47", "Si* 1.40 1.40 -1.37 → 1.34 1.35 -1.34", "Si* 0.00 0.00 2.77 → 0.09 0.01 2.89", "Si* -1.43 -1.42 -1.44 → -1.45 -1.37 -1.53", "Si -0.02 -0.02 -2.72 → -0.01 0.01 -2.76", "Si 2.77 0.00 0.00 → 2.75 0.02 0.01", "Si 0.00 2.78 0.00 → 0.01 2.76 0.00"]}, "run_times": ["r²SCAN single point, in the DFT code, 2 runs (65 atoms): 34 to 48 s each on 16 vCPUs (AMD EPYC).", "HSE06 single point, in the DFT code, 2 runs (65 atoms): 235 to 587 s each on 16 vCPUs (AMD EPYC).", "RPA+ single point on r²SCAN's orbitals, in the DFT code, 2 runs (65 atoms): 522 to 553 s each on 32 vCPUs (AMD EPYC).", "RPA+ single point on HSE06's orbitals, in the DFT code, 2 runs (65 atoms): 637 to 744 s each on 32 vCPUs (AMD EPYC).", "CCSD(T) within RPA+ single point on HSE06's orbitals, in the DFT code, 2 runs (65 atoms): 1,857 to 3,321 s each on 60 vCPUs (AMD EPYC, Intel Xeon)."]}